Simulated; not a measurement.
{"formula": "Ba2Ag2NpS5", "space_group": "C2/m", "property": "orbital make-up of the electronic states", "method": {"name": "r²SCAN+rVV10, with Löwdin's projections of the states", "program": "our DFT code", "known_error": "In our tests on 61 crystals, our DFT code and VASP agreed within 0.05 eV on a centre and 1 point on a share nine times in ten, but another choice of orbitals often changes a share by 10 to 60% of itself, and typically moves a centre by 0.1 eV, or by 0.3 for an early metal's d and 0.7 for a metal's p."}, "notes": ["Our DFT code projects the states on free atoms' orbitals, made orthogonal by Löwdin's method, and our own script averages over energy, so counts and shares are approximate.", "A shell's centre is the mean energy of the middle 80% of its filled states, over all its element's atoms, and its marks are the means around their 10% and 90% points. Its count includes its share of the bonds, so a formally empty shell has one too.", "Energies are from the valence-band top, and states are counted down to −12 eV, or −17 for Ba 5p, Np 6d and S 3p. A shell may have gaps between its marks, so its centre is a mean and needn't be a level. Weight in a distant band can pull a mark far out, and the centre too.", "In reality the 5f states of Np are much changed by spin–orbit coupling and by correlation, which are left out, so their figures are only a rough guide.", "The shares of the highest filled and the lowest empty state are means over any states that are degenerate with them. Those within 0.3 eV can differ, since a flatter band nearby can outweigh that state.", "The rest of the states lies in shells that aren't named, such as most elements' outer s, or in no orbital, as between the atoms. Most metals' empty p shells aren't projected on, so their neighbours' counts and shares take in part of that weight.", "The empty d shell of Ba is projected on for the shares, and not for the counts.", "The d shells of Ba and Np are wide enough to take in part of the neighbours' states, so their weight in the filled states can be too high.", "These states are calculated without spin–orbit coupling, which would split Ba 5p.", "The remaining notes are on the crystal's structure and ground state.", "A partly filled 5f shell has several states in r²SCAN, and a calculation can end in one that is up to 0.1 eV per atom above the lowest, with another gap and another ranking of the magnetic orders.", "The ground state's moments on neptunium are the spins alone, without the orbital moments that spin–orbit coupling brings. The real moments on neptunium, and their order, may be quite different, or they may vanish.", "r²SCAN puts the filled 5f levels of neptunium too high and the empty ones too low, so the real gap may be much wider than r²SCAN's.", "r²SCAN+rVV10 can choose the wrong magnetic order, or give one to a crystal that really has none."], "caution": "The crystal's structure or ground state is in some doubt; see the notes after the results.", "values": {"filled_shells": {"Ag 4d": {"electrons_per_atom": 9.8, "centre_eV": -3.63, "lower_mark_eV": -4.7, "upper_mark_eV": -1.4}, "Ba 5p": {"electrons_per_atom": 6.0, "centre_eV": -12.54, "lower_mark_eV": -13.4, "upper_mark_eV": -11.5}, "Np 6d": {"electrons_per_atom": 2.3, "centre_eV": null, "lower_mark_eV": null, "upper_mark_eV": -1.8}, "Np 5f": {"electrons_per_atom": 4.0, "centre_eV": -1.02, "lower_mark_eV": -2.2, "upper_mark_eV": -0.5}, "S 3p": {"electrons_per_atom": 5.0, "centre_eV": -2.51, "lower_mark_eV": -4.5, "upper_mark_eV": -0.8}}, "shares_within_0.3_eV_of_the_valence_band_top_percent": {"S 3p": 55, "Ag 4d": 20, "Np 5f": 18, "Ba 5d": 4, "Np 6d": 1, "the rest": 2}, "shares_within_0.3_eV_of_the_conduction_band_bottom_percent": {"Np 5f": 79, "S 3p": 11, "Np 6d": 3, "Ba 5d": 2, "Ag 4d": 1, "the rest": 3}, "shares_of_the_highest_filled_state_percent": {"S 3p": 57, "Ag 4d": 20, "Np 5f": 18, "Ba 5d": 5, "the rest": 2}, "shares_of_the_lowest_empty_state_percent": {"Np 5f": 83, "S 3p": 9, "Ba 5d": 3, "Ag 4d": 1, "the rest": 4}, "other_spins_edge_below_the_valence_band_top_eV": 0.1, "other_spins_edge_above_the_conduction_band_bottom_eV": 0.76, "top_and_bottom_have_opposite_spins": false}, "structure": {"cell": {"a": 13.854, "b": 4.179, "c": 9.883, "beta": 118.88}, "sites": [["Ag", "4i", 0.422, 0, 0.6811], ["Ba", "4i", 0.1672, 0, 0.7224], ["Np", "2a", 0, 0, 0], ["S", "2d", 0, 0.5, 0.5], ["S", "4i", 0.1663, 0, 0.2896], ["S", "4i", 0.3911, 0, 0.0565]], "relaxed_in": "r²SCAN+rVV10", "starting_structure": "a guess, made by putting other elements into another crystal's structure, and relaxing or resizing it with learned potentials"}, "ground_state": {"method": "r²SCAN+rVV10", "program": "our DFT code", "energy_above_hull_meV_per_atom": 0, "magnetic_order": "ferromagnetic", "kind_of_order_is_decided_in_this_method": false}, "notes_on_the_results": {"notes": ["Part of Np 6d lies far down, among the s bands, which pull its lower mark down to −12.6 eV, and can pull its centre too, which comes out at −4.64 eV, so neither is given as a value.", "The highest energy at which Ba 5p holds most of the states is −12.28 eV, with no empty range between that and the next filled states.", "The remaining notes are on the crystal's structure and ground state.", "The magnetic order is undecided, since the lowest states are too close to rank with confidence.", "The magnetic order is in doubt, since the runs that ranked the orders may have filled the orbitals differently."]}, "run_times": {"this_property": ["Our DFT code, r²SCAN+rVV10 single point with density of states, 2 runs (10 atoms, 8×8×8 k-mesh, 15×15×15 k-mesh for the density of states, spin-polarised): 3.8 to 8.0 min each on 16 vCPUs.", "Of these, the runs added for the analysis of the shells (methods run: r²SCAN+rVV10) used 2.1 vCPU-hours.", "Of these, the runs added for the analysis of the band edges (methods run: r²SCAN+rVV10) used 61 vCPU-minutes.", "A calculation may also rest on runs that weren't added for it."]}}